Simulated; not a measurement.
{"property": "segregation of a dopant, solute or vacancy to a planar fault", "host": "HfN", "host_structure": "rock-salt", "fault": "coherent twin boundary through the cations on (1 1 1)", "guest": "Ta on a site of Hf", "series": ["Guests on sites of Hf at the coherent twin boundary through the cations on (1 1 1) in rock-salt HfN"], "definition": "A segregation energy is that of the cell with the guest at a site, less that with it at the reference, 7.9 Å from the fault's middle. A negative one means that the fault binds the guest. The crystal is mirrored across the boundary.", "method": "r²SCAN, with plane waves and PAW, in a fixed periodic cell of 252 sites, in which the faults lie 18 Å apart and the guest 9.6 Å from its images. The learned potential PET-MAD, which knows no charge, relaxed 12 starts, with the guest or its neighbours pushed off each site. r²SCAN relaxed every atom, from each ideal site, keeping each start's symmetry. The plane waves faded out smoothly about a cutoff of 510 eV, with Gaussian smearing of 0.2 eV, and energies are taken to zero width. It was relaxed on 3×3×1 k-points, and its energy is on 8×8×2. The DFT code's search for lower electronic states ran on each final structure, on the coarser mesh, and included magnetic ones. PBEsol and RPBE repeated the main sites as single points on r²SCAN's structures, at 480 and 480 eV. The structures were scaled by 0.995 for PBEsol and 1.011 for RPBE, which brings the pure host to that functional's own volume. There is no spin–orbit coupling, and no vibration or temperature. Neighbours are listed out to 2.76 Å, or to 1.22 times the nearest one's distance if that is more. The guest was also pushed 0.3 Å and relaxed again, at the twin's own site along the normal and both ways in the plane, and at the farthest site along the normal.", "known_errors": "These segregation energies haven't been checked against measurements. Wider or longer cells, or denser k-meshes, moved the energies of ten substitutional solutes in nonmagnetic elemental metals by 0.005 eV (5%) on average, and at most by 0.02. Larger cells weren't tried in compounds. A search with three times the starts and no symmetry changed one of 13 cases drawn at random, none of them an interstitial, by over 0.01 eV. That was Ni in TiN, by 0.06, which can leave its site in several directions. A metal's expansion is an estimate, corrected by the finer mesh's stress and a guessed stiffness, and can differ by 0.05 Å from its relaxed structure's.", "doubts": ["Some of these results are doubtful; see the notes after them."], "segregation_energy_on_the_site_nearest_the_fault's_middle_eV": {"r2SCAN": -0.09, "PBEsol": -0.138, "RPBE": -0.089}, "agreement": "The methods agree on the sign. They span 0.049, or 46% of their mean size.", "sites": [{"height_ang": 0.0, "segregation_energy_eV": {"r2SCAN": -0.09, "PBEsol": -0.138, "RPBE": -0.089}, "r2SCAN": {"without_the_guest": {"neighbours_ang": "6 N at 2.313", "bader_charge_e": 1.76}, "neighbours_ang": "6 N at 2.285", "move_off_the_site_ang": 0.0, "bader_charge_e": 1.46, "segregation_on_the_coarser_mesh_eV": -0.135}}, {"height_ang": -2.65, "segregation_energy_eV": {"r2SCAN": 0.062, "PBEsol": 0.109, "RPBE": 0.083}, "r2SCAN": {"without_the_guest": {"neighbours_ang": "3 N at 2.235, 3 N at 2.255", "bader_charge_e": 2.11}, "neighbours_ang": "3 N at 2.229, 3 N at 2.293", "move_off_the_site_ang": 0.16, "bader_charge_e": 1.72, "segregation_on_the_coarser_mesh_eV": -0.001}}, {"height_ang": -5.28, "segregation_energy_eV": {"r2SCAN": -0.047}, "r2SCAN": {"without_the_guest": {"neighbours_ang": "3 N at 2.259, 3 N at 2.279", "bader_charge_e": 2.0}, "neighbours_ang": "3 N at 2.281, 3 N at 2.297", "move_off_the_site_ang": 0.06, "bader_charge_e": 1.62, "segregation_on_the_coarser_mesh_eV": -0.086}}, {"height_ang": -7.87, "role": "the reference", "stands_at_eV": 0.0, "r2SCAN": {"without_the_guest": {"neighbours_ang": "3 N at 2.257, 3 N at 2.265", "bader_charge_e": 2.03}, "neighbours_ang": "6 N at 2.277", "move_off_the_site_ang": 0.01, "bader_charge_e": 1.69}}], "change_in_the_fault's_energy_for_each_percent_of_those_sites_mJ_per_m2": {"about": "It's an estimate for dilute guests spread at random, with no segregation. One part sums the energies on the 3 atomic planes of Hf nearest the fault, and is uncertain by about 2.5, from the reference alone. The other is from the fault's own stress, as each per cent changes the lattice by −0.029%, taken as alike along all axes.", "r2SCAN": -1.2, "its_parts": {"from_the_sites": 0.6, "from_the_lattice": -1.8}}, "relaxation_volume_at_the_reference_from_the_cell's_pressure_r2SCAN_ang3": -2.0, "clean_fault_r2SCAN": {"energy_mJ_per_m2": -98.4, "expansion_along_the_normal_ang": 0.09, "volume_for_each_site_ang3": 11.64}, "perfect_crystal_r2SCAN": {"space_group": "Fm-3m (225)", "unstrained_cell_to_which_the_indices_refer": {"a_ang": 4.526, "b_ang": 4.526, "c_ang": 4.526, "alpha": 90.0, "beta": 90.0, "gamma": 90.0}, "bulk_modulus_at_fixed_shape_and_sites_GPa": 282}, "structures_r2SCAN": {"about": "The atoms are those nearest the guest, in Å from it, with z along the fault's normal.", "cell_ang": [[9.6, 0.0, 0.0], [-4.8, 8.314, 0.0], [0.0, 0.0, 36.737]], "at_a_height_of_0.0_ang": ["Ta 0.000 0.000 0.000", "N -1.580 -0.912 -1.376", "N -1.580 -0.912 1.376", "N 0.000 1.824 -1.376", "N 0.000 1.824 1.376", "N 1.580 -0.912 -1.376", "N 1.580 -0.912 1.376", "Hf 1.592 2.756 0.000", "Hf -1.591 -2.757 0.000", "Hf 3.183 0.001 0.000", "Hf 1.591 -2.757 0.000", "Hf -3.183 0.001 0.000", "Hf -1.592 2.756 0.000", "Hf 1.601 0.924 -2.659", "Hf 1.601 0.924 2.659", "Hf 0.000 -1.848 -2.659", "Hf 0.000 -1.848 2.659", "Hf -1.601 0.924 -2.659", "Hf -1.601 0.924 2.659", "N 0.000 0.000 -3.936", "N 0.000 0.000 3.936", "N 3.193 1.844 -1.385", "N 3.193 1.844 1.385", "N 0.000 -3.687 -1.385", "N 0.000 -3.687 1.385", "N -3.193 1.844 -1.385", "N -3.193 1.844 1.385"], "at_the_reference": ["Ta 0.000 0.000 0.000", "N -1.613 -0.931 -1.308", "N 0.000 1.862 -1.308", "N 1.613 -0.931 -1.308", "N 1.608 0.928 1.321", "N 0.000 -1.857 1.321", "N -1.608 0.928 1.321", "Hf 1.589 0.917 -2.586", "Hf 1.586 2.746 0.012", "Hf -1.586 -2.746 0.012", "Hf 0.000 -1.835 -2.586", "Hf 3.171 0.000 0.012", "Hf 1.586 -2.746 0.012", "Hf -3.171 0.000 0.012", "Hf -1.589 0.917 -2.586", "Hf -1.586 2.746 0.012", "Hf -1.592 -0.919 2.589", "Hf 0.000 1.839 2.589", "Hf 1.592 -0.919 2.589", "N 0.000 0.000 -3.897", "N 3.203 1.850 -1.295", "N 0.000 -3.699 -1.295", "N -3.203 1.850 -1.295", "N 3.203 -1.849 1.307", "N 0.000 3.699 1.307", "N -3.203 -1.849 1.307", "N 0.000 0.000 3.938"]}, "notes_on_the_results": {"doubts": ["The two farthest sites differ by 0.047 eV, or 52% of the largest energy near the fault, so the reference is that uncertain."]}, "run_times": ["r²SCAN relaxation of the perfect crystal, in the DFT code (2 atoms): 21 s on 8 vCPUs (AMD EPYC).", "a search of a boundary's structures on the learned potential PET-MAD (28 atoms): 53 s on 16 vCPUs (AMD EPYC).", "r²SCAN relaxation of a fault, with single points of it and of the perfect crystal, in the DFT code (28 atoms): 845 s on 16 vCPUs (AMD EPYC).", "a search of a guest's sites and forms on the learned potential PET-MAD (252 atoms): 50 s on 16 vCPUs (Intel Xeon).", "r²SCAN runs of the wide cell without a guest, in the DFT code, 2 runs (252 atoms): 570 to 1,404 s each on 16 vCPUs (AMD EPYC, Intel Xeon).", "r²SCAN relaxation and single point of a guest at one site, in the DFT code, 8 runs (252 atoms): 2,074 to 3,853 s each on 32 vCPUs (AMD EPYC).", "PBEsol search for the perfect crystal's volume, in the DFT code (2 atoms): 9 s on 8 vCPUs (AMD EPYC).", "PBEsol single points on r²SCAN's structures, in the DFT code, 3 runs (252 atoms): 55 to 71 s each on one H100.", "RPBE search for the perfect crystal's volume, in the DFT code (2 atoms): 13 s on 8 vCPUs (AMD EPYC).", "RPBE single points on r²SCAN's structures, in the DFT code, 3 runs (252 atoms): 57 to 72 s each on one H100."]}